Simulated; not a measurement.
{"reaction": "GaHF2 + SiH4 → GaH2F + SiH3F", "what": "Exchange of ligands in the gas: F on Ga changes places with H on the Si of SiH4.", "about": "One reaction of two uncharged molecules in the gas. The first is a precursor for atomic layer or chemical vapour deposition, a fragment of one or the product of its earlier exchanges, and the other a co-reactant, etchant, by-product or radical that it may meet. Such reactions run where doses overlap, and are only analogues of those on a surface. The reaction was listed by rule, so the same pair may react faster in another way, and its molecules may never have been made. Each is taken as a monomer, though some, such as BH3 and many of Al's, dimerise. Formulas show which atoms are joined, and no multiple bonds.", "method": {"program": "PySCF 2.15.1, in Gaussian basis sets with density fitting. Elements beyond Kr have scalar-relativistic core potentials, and lighter ones no relativity.", "search": "The learned potential OrbMol-v2 searched each molecule's shapes, conformers and spins. It sought the path from random guesses with the bonds half made, and by drawing the free molecules together, and followed each saddle down on both sides. Isomers of one complex are taken to interconvert freely.", "structures": "The lowest few forms of each molecule and the lowest path's saddles were relaxed in ωB97X-D3(BJ), in def2-TZVP with def2-SVP on C and H. So were that path's intermediates, and the reactants' complex and the deepest one where the potential binds them by over 34 kJ/mol, in one whole spin. That functional also gave the harmonic vibrations (by finite differences), the dipoles, the Mayer bond orders and the Hirshfeld charges, whose free atoms are spherical, spin-restricted Hartree–Fock ones.", "energies": "Single points on those structures in def2-TZVPD, with no counterpoise correction. ωB97M-V is the main method, and each molecule has the spin that is lowest in it. Open shells are unrestricted, and so is a singlet saddle, pair's complex or molecule with a partly filled d shell, where ωB97X-D3(BJ) finds that lower. Those states were tested for stability only in that functional, from which the others start. The d⁰ molecules of Cr, Ru and Os were tested too, unless a doubt says otherwise, but are taken as open shells only where all four functionals prefer that by 8 kJ/mol or more, since exact exchange favours it. Other singlet molecules are restricted and untested. r²SCAN has no exact exchange, and usually puts barriers too low. Spin–orbit coupling is left out, but for the levels of free O, OH and halogen atoms, which are from separate first-order PBE0 runs in our DFT code.", "CCSD(T)": "On restricted Hartree–Fock orbitals with a frozen core, in def2-TZVPP, plus MP2's change on going to def2-QZVPP. It isn't extrapolated to a complete basis. Transition metals' outer s and p shells, and the d shells of Ga to Br and In to I, are correlated in these valence bases with no counterpoise correction, which overbinds their saddles and complexes (by up to 26 kJ/mol, or 39%, in a few tests in MP2).", "thermal_terms": "Ideal gases at 1 bar, of rigid rotors with unscaled harmonic vibrations, each in one conformer. The entropy of modes under about 100 cm⁻¹ is damped by Grimme's formula. All the methods share these terms.", "rates": "Transition-state theory from the free reactants over each saddle, with Eckart's tunnelling. That is in series with their meeting, as hard spheres 5 Å across, and with the products' parting, by detailed balance with such a meeting (or for a single product, with its falling apart at kT/h). They're forward rates, in the limit of high pressure, with any complex in a steady state. An error of 10 kJ/mol changes one eightfold at 300 °C. The shared entropies' error can be tenfold too, and isn't in the spread."}, "known_errors": ["Against measurements on small molecules, ωB97M-V missed three of our five marks. Its reaction enthalpies are off by 7 kJ/mol on average (8%) in 27 cases with no transition metal, which passed, and by 20 (24%) in 14 with one, which missed. Its 16 rates of abstraction are off threefold on average, which passed. Its 12 other rates are off twentyfold, and their changes between like cases by 106%, which missed. The worst are its only two of transition metals: Ti(NMe2)4 with NH3 is ten million times too slow, for no known reason, and Fe(CO)4 with H2, which changes spin, 20,000 times too fast. Its 20 activation energies are off by 7 kJ/mol (42%), which missed. In that order CCSD(T), which lacks that Ti case, is off by 6%, 16%, elevenfold, eightfold and 21%. Four more cases have no calculated rate. Nearly all the rates are of silanes and germanes, and none is of Mo, W, Ru, Rh or Ir, nor of an exchange between centres, a silylation, an addition to an oxo or a transfer of O.", "In 47 random cases with a rate, most of them small, a separate search from other random starts gave one over ten times higher in 1 (2%), by 300,000 times, and over ten times lower in 2.", "DFT refines only the potential's lowest saddle for a stage, unless that fails. "], "molecules": {"GaHF2": {"spin": "singlet", "reacting_bonds": ["Ga–F 1.74 Å, order 1.01"], "charges_e": ["Ga +0.68"], "dipole_D": 2.55, "symmetry_number": 2}, "SiH4": {"spin": "singlet", "reacting_bonds": ["Si–H 1.48 Å, order 0.96"], "charges_e": ["Si +0.29"], "dipole_D": 0.0, "symmetry_number": 12}, "GaH2F": {"spin": "singlet", "reacting_bonds": ["Ga–H 1.55 Å, order 0.96"], "charges_e": ["Ga +0.54"], "dipole_D": 2.26, "symmetry_number": 2}, "SiH3F": {"spin": "singlet", "reacting_bonds": ["Si–F 1.61 Å, order 1.06"], "charges_e": ["Si +0.43"], "dipole_D": 1.32, "symmetry_number": 3}}, "reaction_enthalpy_at_298_K_kJ_mol": {"ωB97M-V": -37.3, "PW6B95-D3(BJ)": -34.9, "PBE0-D3(BJ)": -32.8, "r²SCAN-D4": -32.5, "CCSD(T)": -36.1, "range": "4.8 kJ/mol, 14% of their mean size", "signs": "agree"}, "of_which_zero_point_kJ_mol": 0.9, "reaction_entropy_at_298_K_J_mol_K": 9.3, "ωB97M-V_reaction_free_energy_at_1_bar_kJ_mol": {"100 °C": -40.8, "200 °C": -41.6, "300 °C": -42.5, "400 °C": -43.3}, "paths": [{"whole_spin": "singlet", "tries": 192, "path": "The lowest found. A lower one may exist.", "stages": [{"saddle_between": "the reactants' complex and the products' complex, by descents in DFT", "imaginary_mode_cm-1": "312i", "enthalpy_over_the_free_reactants_at_298_K_kJ_mol": {"ωB97M-V": 20.1, "PW6B95-D3(BJ)": 16.8, "PBE0-D3(BJ)": 16.5, "r²SCAN-D4": 11.6, "CCSD(T)": 22.8, "range": "11.2 kJ/mol, 64% of their mean size", "signs": "agree"}, "of_which_zero_point_kJ_mol": 8.0, "entropy_at_298_K_J_mol_K": -138.2, "parting": ["Ga–F 1.93 Å, order 0.48", "Si–H 1.72 Å, order 0.48"], "forming": ["Ga–H 1.69 Å, order 0.47", "Si–F 1.87 Å, order 0.54"], "other_bonds_between_the_two": ["Ga–Si 2.80 Å, order 0.20"], "charge_on_the_first_reactants_atoms_e": -0.04, "structure_Å": "Ga 0.00 0.00 0.00; F 1.90 0.27 0.25; F -0.29 0.46 -1.67; H -0.88 0.44 1.19; Si 2.32 -1.55 0.19; H 2.13 -2.94 -0.32; H 3.54 -1.12 -0.53; H 2.43 -1.68 1.66; H 0.62 -1.57 -0.07"}], "lowest_complexes_found": [{"what": "the products' complex", "enthalpy_over_the_free_reactants_at_298_K_kJ_mol": {"ωB97M-V": -77.9, "PW6B95-D3(BJ)": -73.1, "PBE0-D3(BJ)": -68.4, "r²SCAN-D4": -75.0, "range": "9.5 kJ/mol, 13% of their mean size", "signs": "agree"}, "entropy_at_298_K_J_mol_K": -129.7, "parting": ["Ga–F 2.19 Å, order 0.20", "Si–H 4.07 Å, order 0.00"], "forming": ["Ga–H 1.56 Å, order 0.96", "Si–F 1.66 Å, order 0.86"], "charge_on_the_first_reactants_atoms_e": -0.11}]}], "rates": {"°C": [100, 200, 300, 400], "log10_rate_constant_cm3_per_molecule_and_s": {"ωB97M-V": [-16.5, -15.7, -15.2, -14.8], "PW6B95-D3(BJ)": [-16.0, -15.3, -14.9, -14.5], "PBE0-D3(BJ)": [-15.9, -15.3, -14.9, -14.5], "r²SCAN-D4": [-15.3, -14.8, -14.4, -14.1], "CCSD(T)": [-16.8, -16.0, -15.4, -15.0], "range": [1.5, 1.2, 1.0, 0.9]}, "ωB97M-V_log10_chance_per_collision": [-7.1, -6.4, -5.9, -5.6], "ωB97M-V_limited_at_300_°C_by": "a saddle", "ωB97M-V_tunnelling_factor_at_the_highest_saddle": [1.1, 1.0, 1.0, 1.0]}, "run_times": ["search over shapes, conformers and spins, with the learned potential OrbMol-v2, 4 runs (4 to 5 atoms): 13 to 16 s each on 4 vCPUs (AMD EPYC, Intel Xeon).", "ωB97X-D3(BJ) relaxations and vibrations, and single points in four functionals, in PySCF, 4 runs (4 to 5 atoms): 24 to 55 s each on 4 vCPUs (AMD EPYC, Intel Xeon).", "search for a reaction's path, with the learned potential OrbMol-v2, 2 runs (9 atoms): 141 to 364 s each on 16 vCPUs (AMD EPYC).", "ωB97X-D3(BJ) saddle search and vibrations, and single points in four functionals, in PySCF (9 atoms): 535 s on 8 vCPUs (AMD EPYC).", "ωB97X-D3(BJ) relaxation of a complex, its vibrations, and single points in four functionals, in PySCF (9 atoms): 122 s on 8 vCPUs (AMD EPYC).", "CCSD(T) in a triple-zeta basis, and MP2 in that and a quadruple-zeta one, in PySCF (9 atoms): 504 s on 8 vCPUs (AMD EPYC).", "CCSD(T) in a triple-zeta basis, and MP2 in that and a quadruple-zeta one, in PySCF, 4 runs (4 to 5 atoms): 18 to 51 s each on 4 vCPUs (AMD EPYC)."]}